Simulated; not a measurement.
{"title": "A molecule breaks one of a surface atom's bonds (the etchant: FNO; the proton's relay: none; the surface: amorphous Si₃N₄ with 4.3 F and 4.3 NH per nm²; the site: 2; the bond: to *N (a back bond); the atom's end groups: F₃; the atom's bonds to the solid: 1; the earlier steps: 2 × HF)", "sort": "a molecule breaks one of a surface atom's bonds", "series": [{"series": "A molecule breaks one of a surface atom's bonds (the proton's relay: none; the surface: amorphous Si₃N₄ with 4.3 F and 4.3 NH per nm²; the site: 2; the bond: to *N (a back bond); the atom's end groups: F₃; the atom's bonds to the solid: 1; the earlier steps: 2 × HF)", "what_changes": "the etchant", "here": "FNO"}, {"series": "A molecule breaks one of a surface atom's bonds (the etchant: FNO; the proton's relay: none; the atom's end groups: F₃; the atom's bonds to the solid: 1; the earlier steps: 2 × HF; the kind of bond: one to the solid)", "what_changes": "the surface and its site", "here": "amorphous Si₃N₄ with 4.3 F and 4.3 NH per nm²; site 2; (*N)SiF₃; bond to *N (a back bond)"}, {"series": "A molecule breaks one of a surface atom's bonds (the etchant: FNO; the proton's relay: none; the surface: amorphous Si₃N₄ with 4.3 F and 4.3 NH per nm²; the site: 2; the atom's end groups at first: F; the kind of bond: one to the solid; the earlier steps' gas: HF)", "what_changes": "the number of earlier steps on that atom", "here": "2, (*N)SiF₃, bond to *N (a back bond)"}], "method": "The structures were to be converged with r²SCAN+rVV10 on a slab, in VASP 6.6.1, after any search for them with a learned potential.", "no_result": "The potential found no product of an earlier step that holds together. ", "run_times": ["search for the lowest product with the learned potential PET-MAD and D3(BJ), 2 runs (97 atoms): 354 to 442 s each on 16 vCPUs (AMD EPYC, Intel Xeon)."]}